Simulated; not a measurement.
{"material": "P-3m1 GeSb₄Te₇(0001) on R-3c Ga₂O₃(0001)", "family": "junctions of semiconductors and insulators", "design": {"substrate": "Ga2O3 R-3c", "film": "GeSb4Te7", "fit": 1}, "method": "Our DFT code. r²SCAN+rVV10 with PAW at 480 eV and a dipole correction, on two stoichiometric slabs that meet at one interface, in vacuum. A metal's slab is about 12 Å thick, and another's about 18 to 22 Å, or less in the densest crystals. The learned potential PET-MAD, with D3, thins the strained film, relaxes each slab's far face, and searches the placings of a few stored endings. It moves a magnetic metal, and some other magnets, only as a whole, and those thin as a usual metal does. For up to three pairs of endings, DFT then relaxes up to 6 Å on each side of the interface, with the rest of the film rigid, and the same atoms of each slab alone. The values are those of the pair with the highest work of separation less the cost of its two cuts, which is the potential's less what the bare slabs gain in DFT. Band edges are the unstrained bulk crystals' in HSE06, plus spin–orbit shifts from r²SCAN in VASP where an element is as heavy as Cu (in a magnet, only with Se, Br, Te or I). They are lined up by the atoms' potentials in each slab's middle, and followed to the interface along any field there. Where a metal's carriers enter r²SCAN's own bands, they are read just behind the relaxed atoms. The crystals were relaxed once beforehand in VASP's r²SCAN+rVV10, and PET-MAD ranked their faces.", "check_against_measurements": {"summary": "The valence offsets were compared with published measurements on 103 pairs, whatever face was measured, and the conduction offsets on 40, many of them derived from measured gaps. They were 0.91 and 0.93 eV off (root mean square). Half of the valence offsets were within 0.38 eV, but 19 missed by over 1 eV, and the worst by 3.9 eV. Sorted afterwards, those with a face that is said to be made neutral by a partly filled plane, or with a warning of a field, did no better than predicting no change, and those with a gap of over 6 eV were about 1.2 eV off. The work and the dipole are unchecked. About a fifth of the library was added after this comparison: most of its magnets, ordered alloys and semimetals, every crystal of over 24 atoms, and those with Pr, Nd or a noble gas.", "properties": {"valence offset": {"bar": "missed, with a mean error in a change of 0.92 eV, against a bar of 0.35 and 1.76 for predicting no change", "least_change_taken_as_resolved": "0.95 eV"}, "conduction offset": {"bar": "missed, with a mean error in a change of 0.70 eV, against a bar of 0.35 and 1.42 for predicting no change", "least_change_taken_as_resolved": "0.95 eV"}}}, "known_limit": "Our DFT code often warns that a k-mesh, which is shifted off Γ, lacks the crystal's symmetry. For 107 bulk crystals with that warning, the HSE06 gaps were within 0.1 eV of VASP's. Its effect on the slabs is untested.", "no_result": "The band edges of bulk GeSb₄Te₇ couldn't be calculated, so no DFT was run on the interface. The electrons did not reach self-consistency.", "run_times": ["r²SCAN+rVV10 potentials and edges of a bulk crystal in our DFT code, 2 runs (10 to 12 atoms): 5 to 17 s each on 16 vCPUs (AMD EPYC).", "HSE06 band edges of a bulk crystal in our DFT code, 2 runs (10 to 12 atoms): 7 to 36 s each on 16 vCPUs (AMD EPYC).", "structure search with the learned potential PET-MAD and D3 (168 atoms): 504 s on 16 vCPUs (AMD EPYC)."]}